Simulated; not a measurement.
{"reaction": "SiHCl(OH)2 + H2O → SiH(OH)3 + HCl", "what": "Protolysis in the gas: the OH of H2O takes the place of Cl on Si, and that leaves with its H.", "about": "One reaction of two uncharged molecules in the gas. The first is a precursor for atomic layer or chemical vapour deposition, a fragment of one or the product of its earlier exchanges, and the other a co-reactant, etchant, by-product or radical that it may meet. Such reactions run where doses overlap, and are only analogues of those on a surface. The reaction was listed by rule, so the same pair may react faster in another way, and its molecules may never have been made. Each is taken as a monomer, though some, such as BH3 and many of Al's, dimerise. Formulas show which atoms are joined, and no multiple bonds.", "method": {"program": "PySCF 2.15.1, in Gaussian basis sets with density fitting. Elements beyond Kr have scalar-relativistic core potentials, and lighter ones no relativity.", "search": "The learned potential OrbMol-v2 searched each molecule's shapes, conformers and spins. It sought the path from random guesses with the bonds half made, and by drawing the free molecules together, and followed each saddle down on both sides. Isomers of one complex are taken to interconvert freely.", "structures": "The lowest few forms of each molecule and the lowest path's saddles were relaxed in ωB97X-D3(BJ), in def2-TZVP with def2-SVP on C and H. So were that path's intermediates, and the reactants' complex and the deepest one where the potential binds them by over 34 kJ/mol, in one whole spin. That functional also gave the harmonic vibrations (by finite differences), the dipoles, the Mayer bond orders and the Hirshfeld charges, whose free atoms are spherical, spin-restricted Hartree–Fock ones.", "energies": "Single points on those structures in def2-TZVPD, with no counterpoise correction. ωB97M-V is the main method, and each molecule has the spin that is lowest in it. Open shells are unrestricted, and so is a singlet saddle, pair's complex or molecule with a partly filled d shell, where ωB97X-D3(BJ) finds that lower. Those states were tested for stability only in that functional, from which the others start. The d⁰ molecules of Cr, Ru and Os were tested too, unless a doubt says otherwise, but are taken as open shells only where all four functionals prefer that by 8 kJ/mol or more, since exact exchange favours it. Other singlet molecules are restricted and untested. r²SCAN has no exact exchange, and usually puts barriers too low. Spin–orbit coupling is left out, but for the levels of free O, OH and halogen atoms, which are from separate first-order PBE0 runs in our DFT code.", "CCSD(T)": "On restricted Hartree–Fock orbitals with a frozen core, in def2-TZVPP, plus MP2's change on going to def2-QZVPP. It isn't extrapolated to a complete basis. Transition metals' outer s and p shells, and the d shells of Ga to Br and In to I, are correlated in these valence bases with no counterpoise correction, which overbinds their saddles and complexes (by up to 26 kJ/mol, or 39%, in a few tests in MP2).", "thermal_terms": "Ideal gases at 1 bar, of rigid rotors with unscaled harmonic vibrations, each in one conformer. The entropy of modes under about 100 cm⁻¹ is damped by Grimme's formula. All the methods share these terms.", "rates": "Transition-state theory from the free reactants over each saddle, with Eckart's tunnelling. That is in series with their meeting, as hard spheres 5 Å across, and with the products' parting, by detailed balance with such a meeting (or for a single product, with its falling apart at kT/h). They're forward rates, in the limit of high pressure, with any complex in a steady state. An error of 10 kJ/mol changes one eightfold at 300 °C. The shared entropies' error can be tenfold too, and isn't in the spread."}, "known_errors": ["Against measurements on small molecules, ωB97M-V missed three of our five marks. Its reaction enthalpies are off by 7 kJ/mol on average (8%) in 27 cases with no transition metal, which passed, and by 20 (24%) in 14 with one, which missed. Its 16 rates of abstraction are off threefold on average, which passed. Its 12 other rates are off twentyfold, and their changes between like cases by 106%, which missed. The worst are its only two of transition metals: Ti(NMe2)4 with NH3 is ten million times too slow, for no known reason, and Fe(CO)4 with H2, which changes spin, 20,000 times too fast. Its 20 activation energies are off by 7 kJ/mol (42%), which missed. In that order CCSD(T), which lacks that Ti case, is off by 6%, 16%, elevenfold, eightfold and 21%. Four more cases have no calculated rate. Nearly all the rates are of silanes and germanes, and none is of Mo, W, Ru, Rh or Ir, nor of an exchange between centres, a silylation, an addition to an oxo or a transfer of O.", "In 47 random cases with a rate, most of them small, a separate search from other random starts gave one over ten times higher in 1 (2%), by 300,000 times, and over ten times lower in 2.", "DFT refines only the potential's lowest saddle for a stage, unless that fails. "], "molecules": {"SiHCl(OH)2": {"spin": "singlet", "reacting_bonds": ["Si–Cl 2.06 Å, order 1.13"], "charges_e": ["Si +0.47"], "dipole_D": 1.44, "symmetry_number": 1}, "H2O": {"spin": "singlet", "reacting_bonds": ["H–O 0.96 Å, order 1.00"], "dipole_D": 2.05, "symmetry_number": 2}, "SiH(OH)3": {"spin": "singlet", "reacting_bonds": ["Si–O 1.64 Å, order 1.23"], "charges_e": ["Si +0.51"], "dipole_D": 1.63, "symmetry_number": 1}, "HCl": {"spin": "singlet", "reacting_bonds": ["H–Cl 1.28 Å, order 0.99"], "dipole_D": 1.26, "symmetry_number": 1}}, "reaction_enthalpy_at_298_K_kJ_mol": {"ωB97M-V": -10.4, "PW6B95-D3(BJ)": -8.9, "PBE0-D3(BJ)": -4.7, "r²SCAN-D4": -9.5, "CCSD(T)": -13.0, "range": "8.3 kJ/mol, 89% of their mean size", "signs": "agree"}, "of_which_zero_point_kJ_mol": -5.0, "reaction_entropy_at_298_K_J_mol_K": -7.4, "ωB97M-V_reaction_free_energy_at_1_bar_kJ_mol": {"100 °C": -7.7, "200 °C": -7.1, "300 °C": -6.5, "400 °C": -6.1}, "paths": [{"whole_spin": "singlet", "tries": 312, "path": "The lowest found. A lower one may exist.", "stages": [{"saddle_between": "the reactants' complex and the products' complex, by descents in DFT", "imaginary_mode_cm-1": "100i", "enthalpy_over_the_free_reactants_at_298_K_kJ_mol": {"ωB97M-V": 54.0, "PW6B95-D3(BJ)": 55.1, "PBE0-D3(BJ)": 54.2, "r²SCAN-D4": 51.3, "CCSD(T)": 61.7, "range": "10.4 kJ/mol, 19% of their mean size", "signs": "agree"}, "of_which_zero_point_kJ_mol": 14.5, "entropy_at_298_K_J_mol_K": -167.5, "parting": ["Si–Cl 2.42 Å, order 0.66", "H–O 0.99 Å, order 0.87"], "forming": ["Si–O 1.90 Å, order 0.62", "H–Cl 2.13 Å, order 0.12"], "charge_on_the_first_reactants_atoms_e": -0.29, "structure_Å": "O 0.00 0.00 0.00; H 0.25 -0.92 -0.12; Si -0.41 0.41 1.53; H -0.89 1.79 1.29; O 0.60 0.70 2.78; H 0.99 -0.09 3.17; Cl -0.33 -1.94 2.11; O -2.19 -0.01 2.05; H -2.63 0.66 2.60; H -2.15 -0.90 2.47"}], "lowest_complexes_found": [{"what": "the reactants' complex", "enthalpy_over_the_free_reactants_at_298_K_kJ_mol": {"ωB97M-V": -28.0, "PW6B95-D3(BJ)": -25.8, "PBE0-D3(BJ)": -29.2, "r²SCAN-D4": -30.2, "range": "4.4 kJ/mol, 16% of their mean size", "signs": "agree"}, "entropy_at_298_K_J_mol_K": -135.2, "parting": ["Si–Cl 2.05 Å, order 1.14", "H–O 0.97 Å, order 0.98"], "forming": ["Si–O 3.42 Å, order 0.02", "H–Cl 4.18 Å, order 0.00"], "charge_on_the_first_reactants_atoms_e": -0.05}]}], "rates": {"°C": [100, 200, 300, 400], "log10_rate_constant_cm3_per_molecule_and_s": {"ωB97M-V": [-22.7, -21.0, -19.8, -18.9], "PW6B95-D3(BJ)": [-22.9, -21.1, -19.9, -19.0], "PBE0-D3(BJ)": [-22.8, -21.0, -19.8, -19.0], "r²SCAN-D4": [-22.4, -20.7, -19.5, -18.7], "CCSD(T)": [-23.8, -21.8, -20.5, -19.5], "range": [1.4, 1.1, 1.0, 0.8]}, "ωB97M-V_log10_chance_per_collision": [-13.5, -11.8, -10.6, -9.8], "ωB97M-V_limited_at_300_°C_by": "a saddle", "ωB97M-V_tunnelling_factor_at_the_highest_saddle": [1.0, 1.0, 1.0, 1.0]}, "run_times": ["search over shapes, conformers and spins, with the learned potential OrbMol-v2, 4 runs (2 to 8 atoms): 10 to 25 s each on 4 vCPUs (AMD EPYC, Intel Xeon).", "ωB97X-D3(BJ) relaxations and vibrations, and single points in four functionals, in PySCF (7 atoms): 139 s on 8 vCPUs (AMD EPYC).", "ωB97X-D3(BJ) relaxations and vibrations, and single points in four functionals, in PySCF, 3 runs (2 to 8 atoms): 8 to 155 s each on 4 vCPUs (AMD EPYC, Intel Xeon).", "search for a reaction's path, with the learned potential OrbMol-v2, 2 runs (10 atoms): 219 to 355 s each on 16 vCPUs (AMD EPYC).", "ωB97X-D3(BJ) saddle search and vibrations, and single points in four functionals, in PySCF (10 atoms): 491 s on 8 vCPUs (AMD EPYC).", "ωB97X-D3(BJ) relaxation of a complex, its vibrations, and single points in four functionals, in PySCF (10 atoms): 190 s on 8 vCPUs (AMD EPYC).", "CCSD(T) in a triple-zeta basis, and MP2 in that and a quadruple-zeta one, in PySCF, 3 runs (7 to 10 atoms): 144 to 517 s each on 8 vCPUs (AMD EPYC, Intel Xeon).", "CCSD(T) in a triple-zeta basis, and MP2 in that and a quadruple-zeta one, in PySCF, 2 runs (2 to 3 atoms): 4 to 5 s each on 4 vCPUs (AMD EPYC)."]}